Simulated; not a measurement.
{"series": "Adsorption of O on bare silicides and aluminides, beyond DFT", "what_changes": "the compound", "about": "These values are gathered from the members' own records, and the series may have further members that aren't given here. A pair of members is compared in the methods that have both. The methods disagree on it if two put it in opposite orders, each by more than any stated margin, and it's otherwise too close to tell if one is within that margin. Signs are counted likewise. A percentage is null where the mean size is within the margin. Agreement between methods doesn't show that they're right.", "quantities": [{"quantity": "adsorption energy, in eV", "methods_and_checks": ["Plane-wave PAW DFT, with one adsorbate in a periodic slab's cell. A learned potential proposed the poses, r²SCAN+rVV10 relaxed the best, and the other functionals took its lowest structure, which they relaxed again on metals and left as it was elsewhere, so another form may be lower in them. Each value is for the lowest structure found in which the adsorbate stays whole, counted from the clean slab and the free adsorbate, and is negative for binding. A member that reacted in every start, or in effect in its lowest structure, is missing. Reactions weren't searched for and no barrier was calculated, so a member with no remark on a lower product may be only metastable too. Members can also differ in their cell, as each one's coverage shows, and unlike surfaces in their slab's thickness and in how fully they're ended. The methods beyond DFT are single points on r²SCAN+rVV10's structures. The RPA takes the whole slab and PBEsol's orbitals, and rSE adds renormalised single excitations. A CCSD(T)-corrected value is RPA+rSE's on the slab, or failing that r²SCAN+rVV10's, plus CCSD(T)'s difference from it on a capped cluster."], "members": [{"member": "bare C54-TiSi₂(001)", "note": "0.6 per nm²; O bonded to the surface's Ti at 1.88 Å; counted from a metastable form of the clean slab; in r²SCAN+rVV10 its class is unchecked against measurements; in RPA its class is unchecked against measurements", "RPA": -6.3, "r²SCAN+rVV10": -6.91, "rev-vdW-DF2": -7.12, "optB88-vdW": -7.21, "RPBE": -6.51}, {"member": "bare NiSi(010), in the setting Pnma, whose b is the shortest axis", "note": "0.9 per nm²; O bonded to the surface's Si at 1.70 Å, with 2 Ni–Si bonds of the slab opened; counted from a metastable form of the clean slab; in r²SCAN+rVV10 its class is unchecked against measurements; its own record has a doubt; in RPA its class is unchecked against measurements", "RPA": -5.9, "r²SCAN+rVV10": -6.55, "rev-vdW-DF2": -6.74, "vdW-DF2": -6.37, "RPBE": -5.95}], "agreement": {"margin": 0.05, "all methods": {"on_each_member's_sign": {"agree": 2, "disagree": 0}, "on_each_pair's_order": {"agree": 1, "disagree": 0}}, "r²SCAN+rVV10 against RPA": {"on_each_member's_sign": {"agree": 2, "disagree": 0}, "on_each_pair's_order": {"agree": 1, "disagree": 0}, "mean_difference": -0.63, "mean_absolute_difference_as_percent_of_the_mean_size": 10.3, "mean_absolute_difference_in_changes_between_members_as_percent_of_their_mean_size": 10.0}, "rev-vdW-DF2 against RPA": {"on_each_member's_sign": {"agree": 2, "disagree": 0}, "on_each_pair's_order": {"agree": 1, "disagree": 0}, "mean_difference": -0.83, "mean_absolute_difference_as_percent_of_the_mean_size": 13.6, "mean_absolute_difference_in_changes_between_members_as_percent_of_their_mean_size": 5.0}, "RPBE against RPA": {"on_each_member's_sign": {"agree": 2, "disagree": 0}, "on_each_pair's_order": {"agree": 1, "disagree": 0}, "mean_difference": -0.13, "mean_absolute_difference_as_percent_of_the_mean_size": 2.1, "mean_absolute_difference_in_changes_between_members_as_percent_of_their_mean_size": 40.0}}}]}